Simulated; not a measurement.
{"subject": "Diffusion of C along the Σ17 (410)[001] symmetric tilt boundary of Ag (fcc)", "series": ["Solutes and the host's own atoms diffusing along the Σ17 (410)[001] symmetric tilt boundary of Ag (fcc), in which the moving element changes", "Diffusion of C along grain boundaries of Ag (fcc), in which the boundary changes", "Diffusion of C along the Σ17 (410)[001] symmetric tilt boundary of metals, in which the host changes"], "method": "Plane-wave PAW r²SCAN, at a cutoff of 420 eV, with no spin–orbit coupling, zero-point energy, tunnelling or entropy. The periodic cell has 156 sites and one defect, 10.5 Å from its images. Its size is fixed, as are the atoms at its second boundary, 13.3 Å away. The perfect crystal's cell has 108 sites, and meshes that are about as dense. A learned potential proposed the defect's forms and the hops between them, some of several atoms at once, within about 4.5 Å of the boundary. An optimiser of ours then relaxed on r²SCAN's forces the forms that might be lowest, and the forms and saddles of the lowest routes, aiming at 0.03 eV/Å, on 4 k-points and with a Gaussian smearing of 0.25 eV. Those runs had no spin. Hops in which atoms pass from site to site in a ring round the cell were left out. Each relaxed hop was traced from end to end, in steps that move no atom by more than about 1 Å, so a short one may have no points but its ends and its top. No frequencies were calculated. Each energy is a single point on 20 k-points, with a search for lower electronic states, extrapolated from a smearing of 0.15 eV. There the program solves a few k-points and interpolates to the rest, and the search's trials take a coarser mesh. The other methods are such single points on r²SCAN's deciding structures, on 20 k-points, scaled to their own volume of Ag: PBEsol (390 eV, lengths × 0.9869) and RPBE (390 eV, lengths × 1.0255). Lengths, charges and moments are r²SCAN's. A route is a chain of hops that carries C on without end, at least partly along the named direction, and its migration barrier is its highest point over that defect's lowest form. Each activation energy counts from the lowest state in its own cell, so where the boundary binds the mover it can have a higher one than the crystal and still carry more. An activation energy adds the cost of forming that defect from the lowest state of C in the same cell, with the host's atoms taken from or given to the perfect crystal. C was made to travel only as an interstitial.", "known_errors": "In random cases without a gap, a second search, twice as hard and on another potential, changed the easiest direction's value by 0.03 eV on average (2% of the mean value), and by over 0.1 eV in 4 of 32, and the other direction's by 0.02 eV on average (1% of the mean value), and by over 0.1 eV in 3 of 32. In tests, mostly of metals' grain boundaries, a new search in a cell of about twice the area changed the easiest direction's value by 0.15 eV on average (8% of the mean value), and by over 0.1 eV in 7 of 12, and the other direction's by 0.13 eV on average (6% of the mean value), and by over 0.1 eV in 3 of 11. One ordered boundary or interface at 0 K isn't a real one, which is more disordered and has many routes.", "lab_check": "This sort missed its lab check, of activation energies in metals. Differences between guests in one metal were off by 0.41 eV, or 148% of their measured size. Differences between metals' self-diffusion were off by 0.50 eV, or 54% of their measured size. Most guests' measurements are of the triple product, which includes segregation, and were compared with the route's top over the guest in the perfect crystal. The median of three of our higher-energy boundaries stood for a polycrystal. Each was taken in its easiest direction, though a real polycrystal needs the harder ones too.", "clean_boundary": {"method": "r²SCAN", "crystal": "fcc", "sigma": 17, "disorientation_deg": 28.07, "energy_J_m2": 0.558, "excess_volume_A": 0.37, "work_of_separation_J_m2": 1.59, "roomiest_hole_radius_A": 2.34, "roomiest_hole_radius_in_the_bulk_A": 2.05, "repeat_in_coincidence_cells": 1, "found_by": "A search of 2,292 trials on interatomic potentials, ranked by the learned PET-MAD, varied the grains' slide, the boundary's number of atoms and its repeat, at the crystal's composition. r²SCAN relaxed the lowest candidates, and this is the lowest of those that ended soundly, or the simplest that ties with it."}, "in_the_perfect_crystal": [{"defect": "C on a site", "searched": {"PET-MAD": {"starts": 5, "forms": 1}, "r²SCAN": {"forms": 1}}, "forms": [{"form": "A", "C": {"neighbours_A": {"Ag": [2.14, 2.14, 2.14, 2.14, 2.23]}, "next_atom_beyond_those_A": 3.48, "Voronoi_volume_A3": 14.0, "from_the_nearest_Ag_site_A": 1.94, "Bader_charge_e": -0.68}, "over_the_lowest_form_eV": {"r²SCAN": 0.0}}], "lowest_form_over_the_lowest_state_of_C_here_eV": {"r²SCAN": 0.81, "PBEsol": 0.91, "RPBE": 0.65}}, {"defect": "C as an interstitial", "searched": {"PET-MAD": {"starts": 23, "forms": 2, "paths": 8}, "r²SCAN": {"forms": 2, "paths": 1, "further_tops_looked_at": 2}}, "forms": [{"form": "A", "C": {"neighbours_A": {"Ag": [2.17, 2.17, 2.18, 2.18, 2.18, 2.18]}, "next_atom_beyond_those_A": 3.58, "Voronoi_volume_A3": 10.3, "Bader_charge_e": -0.75}, "over_the_lowest_form_eV": {"r²SCAN": 0.0}}, {"form": "B", "C": {"neighbours_A": {"Ag": [2.04, 2.05, 2.06, 2.06]}, "next_atom_beyond_those_A": 3.36, "Voronoi_volume_A3": 12.8, "Bader_charge_e": -0.62}, "over_the_lowest_form_eV": {"r²SCAN": 0.84}}], "lowest_form_over_the_lowest_state_of_C_here_eV": {"r²SCAN": 0.0, "PBEsol": 0.0, "RPBE": 0.0}, "main_hops": [{"hop": 1, "between_forms": ["A", "B"], "atoms_that_move_A": [["C", 1.74]], "C_at_the_top": {"neighbours_A": {"Ag": [2.04, 2.05, 2.06, 2.06]}, "next_atom_beyond_those_A": 3.36, "Voronoi_volume_A3": 12.8, "Bader_charge_e": -0.62}, "top": "Its higher end, as no barrier was found between the two.", "top_over_its_two_ends_eV": {"r²SCAN": [0.85, 0.01]}, "top_over_the_lowest_form_eV": {"r²SCAN": 0.85}}], "lowest_route_in_any_direction": {"hops_in_a_repeat": 2, "repeat_A": 2.9, "highest_hop": 1, "migration_barrier_eV": {"r²SCAN": 0.85, "PBEsol": 0.94, "RPBE": 0.71}}}], "at_the_boundary": [{"defect": "C on a site", "searched": {"PET-MAD": {"starts": 26, "forms": 13}, "r²SCAN": {"forms": 5}}, "forms": [{"form": "A", "C": {"height_A": 0.02, "neighbours_A": {"Ag": [2.24, 2.25, 2.34, 2.35, 2.35, 2.36]}, "next_atom_beyond_those_A": 3.22, "Voronoi_volume_A3": 13.2, "from_the_nearest_Ag_site_A": 0.75, "Bader_charge_e": -0.72}, "over_the_lowest_form_eV": {"r²SCAN": 0.0}}, {"form": "B", "C": {"height_A": 0.02, "neighbours_A": {"Ag": [2.2, 2.22, 2.23, 2.23, 2.24]}, "next_atom_beyond_those_A": 3.37, "Voronoi_volume_A3": 13.4, "from_the_nearest_Ag_site_A": 1.13, "Bader_charge_e": -0.7}, "over_the_lowest_form_eV": {"r²SCAN": 0.06}}, {"form": "C", "C": {"height_A": 1.83, "neighbours_A": {"Ag": [2.19, 2.19, 2.21, 2.23, 2.26, 2.34]}, "next_atom_beyond_those_A": 2.85, "Voronoi_volume_A3": 11.2, "from_the_nearest_Ag_site_A": 1.72, "Bader_charge_e": -0.76}, "over_the_lowest_form_eV": {"r²SCAN": 0.06}}], "lowest_form_over_the_lowest_state_of_C_here_eV": {"r²SCAN": 0.63, "PBEsol": 0.64, "RPBE": 0.58}}, {"defect": "C as an interstitial", "searched": {"PET-MAD": {"starts": 76, "forms": 15, "paths": 100}, "r²SCAN": {"forms": 6, "paths": 6, "further_tops_looked_at": 9}}, "forms": [{"form": "A", "C": {"height_A": 0.25, "neighbours_A": {"Ag": [2.18, 2.21, 2.24, 2.24, 2.31, 2.38]}, "next_atom_beyond_those_A": 2.98, "Voronoi_volume_A3": 11.7, "Bader_charge_e": -0.77}, "over_the_lowest_form_eV": {"r²SCAN": 0.0}}, {"form": "B", "C": {"height_A": 1.74, "neighbours_A": {"Ag": [2.18, 2.25, 2.26, 2.29, 2.31]}, "next_atom_beyond_those_A": 2.84, "Voronoi_volume_A3": 12.6, "Bader_charge_e": -0.73}, "over_the_lowest_form_eV": {"r²SCAN": 0.27}}, {"form": "C", "C": {"height_A": 0.97, "neighbours_A": {"Ag": [2.18, 2.2, 2.2, 2.26, 2.28]}, "next_atom_beyond_those_A": 3.11, "Voronoi_volume_A3": 13.2, "Bader_charge_e": -0.69}, "over_the_lowest_form_eV": {"r²SCAN": 0.46}}, {"form": "D", "C": {"height_A": 1.9, "neighbours_A": {"Ag": [2.18, 2.18, 2.19, 2.2, 2.21, 2.32]}, "next_atom_beyond_those_A": 3.15, "Voronoi_volume_A3": 10.8, "Bader_charge_e": -0.76}, "over_the_lowest_form_eV": {"r²SCAN": 0.47}}, {"form": "E", "C": {"height_A": 1.88, "neighbours_A": {"Ag": [2.11, 2.11, 2.16, 2.16, 2.21, 2.25]}, "next_atom_beyond_those_A": 3.42, "Voronoi_volume_A3": 10.3, "Bader_charge_e": -0.75}, "over_the_lowest_form_eV": {"r²SCAN": 0.78}}, {"form": "F", "C": {"height_A": 1.76, "neighbours_A": {"Ag": [2.12, 2.14, 2.21, 2.22, 2.27]}, "next_atom_beyond_those_A": 3.07, "Voronoi_volume_A3": 13.3, "Bader_charge_e": -0.69}, "host_atoms_well_off_their_sites": 1, "over_the_lowest_form_eV": {"r²SCAN": 0.79}}], "lowest_form_over_the_lowest_state_of_C_here_eV": {"r²SCAN": 0.0, "PBEsol": 0.0, "RPBE": 0.0}, "main_hops": [{"hop": 1, "between_forms": ["A", "B"], "atoms_that_move_A": [["C", 2.91]], "C_at_the_top": {"height_A": 0.92, "neighbours_A": {"Ag": [2.12, 2.12, 2.17, 2.2]}, "next_atom_beyond_those_A": 2.74, "Voronoi_volume_A3": 13.2, "Bader_charge_e": -0.7}, "top_over_its_two_ends_eV": {"r²SCAN": [0.35, 0.09]}, "top_over_the_lowest_form_eV": {"r²SCAN": 0.35}}, {"hop": 2, "between_forms": ["E", "F"], "atoms_that_move_A": [["C", 1.4], ["Ag", 1.02]], "C_at_the_top": {"height_A": 1.82, "neighbours_A": {"Ag": [2.1, 2.15, 2.17, 2.25, 2.31, 2.76]}, "next_atom_beyond_those_A": 3.32, "Voronoi_volume_A3": 12.7, "Bader_charge_e": -0.71}, "top_over_its_two_ends_eV": {"r²SCAN": [0.01, 0.0]}, "top_over_the_lowest_form_eV": {"r²SCAN": 0.79}}, {"hop": 3, "between_forms": ["F", "C"], "atoms_that_move_A": [["C", 1.9], ["Ag", 0.95]], "C_at_the_top": {"height_A": 1.6, "neighbours_A": {"Ag": [2.18, 2.21, 2.23, 2.3, 2.31]}, "next_atom_beyond_those_A": 2.98, "Voronoi_volume_A3": 13.5, "Bader_charge_e": -0.7}, "top_over_its_two_ends_eV": {"r²SCAN": [0.0, 0.34]}, "top_over_the_lowest_form_eV": {"r²SCAN": 0.79}}, {"hop": 4, "between_forms": ["E", "D"], "atoms_that_move_A": [["C", 2.82]], "C_at_the_top": {"height_A": 2.19, "neighbours_A": {"Ag": [2.15, 2.16, 2.22, 2.23, 2.25]}, "next_atom_beyond_those_A": 3.06, "Voronoi_volume_A3": 12.6, "Bader_charge_e": -0.69}, "top_over_its_two_ends_eV": {"r²SCAN": [0.09, 0.41]}, "top_over_the_lowest_form_eV": {"r²SCAN": 0.87}}, {"hop": 5, "between_forms": ["B", "D"], "atoms_that_move_A": [["C", 3.19]], "C_at_the_top": {"height_A": 1.12, "neighbours_A": {"Ag": [2.07, 2.08, 2.24, 2.3, 2.4, 2.6]}, "next_atom_beyond_those_A": 3.19, "Voronoi_volume_A3": 11.9, "Bader_charge_e": -0.72}, "top_over_its_two_ends_eV": {"r²SCAN": [0.7, 0.49]}, "top_over_the_lowest_form_eV": {"r²SCAN": 0.96}}], "lowest_route_along_[001]": {"hops_in_a_repeat": 2, "repeat_A": {"[001]": 4.11, "[1-40]": 0.0}, "highest_hop": 1, "migration_barrier_eV": {"r²SCAN": 0.35, "PBEsol": 0.37, "RPBE": 0.31}}, "lowest_route_along_[1-40]": {"hops_in_a_repeat": 5, "repeat_A": {"[001]": 6.16, "[1-40]": 8.46}, "highest_hop": 5, "migration_barrier_eV": {"r²SCAN": 0.96, "PBEsol": 1.04, "RPBE": 0.82}}}], "result": {"in the perfect crystal": {"carried_in_r²SCAN_by": "C as an interstitial", "activation_energy_eV": {"r²SCAN": 0.85, "PBEsol": 0.94, "RPBE": 0.71}}, "along [001]": {"carried_in_r²SCAN_by": "C as an interstitial", "activation_energy_eV": {"r²SCAN": 0.35, "PBEsol": 0.37, "RPBE": 0.31}}, "along [1-40]": {"carried_in_r²SCAN_by": "C as an interstitial", "activation_energy_eV": {"r²SCAN": 0.96, "PBEsol": 1.04, "RPBE": 0.82}}, "segregation_energy_eV_negative_if_bound": {"r²SCAN": -0.63, "PBEsol": -0.69, "RPBE": -0.47}, "easiest_top_over_the_lowest_state_in_the_perfect_crystal_eV": {"r²SCAN": -0.28, "PBEsol": -0.32, "RPBE": -0.15}, "easiest_direction_less_the_perfect_crystal_eV": {"r²SCAN": -0.5, "PBEsol": -0.57, "RPBE": -0.4}, "agreement": "The methods agree on the sign. In r²SCAN, PBEsol and RPBE the activation energy is lower along the boundary. They span 0.17 eV, or 30% of the largest.", "with_the_segregation_energy_counted": {"about": "That difference plus the segregation energy is the change in the activation energy of the flux of C, while it's dilute and in equilibrium with the perfect crystal. A strongly bound one soon fills its sites, and then gains less.", "easiest_direction_less_the_perfect_crystal_eV": {"r²SCAN": -1.13, "PBEsol": -1.26, "RPBE": -0.86}, "agreement": "The methods agree on the sign. In r²SCAN, PBEsol and RPBE that flux has a lower activation energy along the boundary. They span 0.40 eV, or 32% of the largest."}, "log10_rates": {"about": "The common logarithm of (kT/h) exp(−E/kT), per second, with that activation energy as E. The prefactor is assumed, and entropies and correlation are left out, so it may be off by a few powers of ten.", "at_100_C": {"easiest direction": {"r²SCAN": 8.2, "PBEsol": 7.9, "RPBE": 8.7, "spread": 0.8}, "perfect crystal": {"r²SCAN": 1.4, "PBEsol": 0.2, "RPBE": 3.3, "spread": 3.1}}, "at_400_C": {"easiest direction": {"r²SCAN": 10.5, "PBEsol": 10.4, "RPBE": 10.8, "spread": 0.4}, "perfect crystal": {"r²SCAN": 6.8, "PBEsol": 6.1, "RPBE": 7.8, "spread": 1.7}}}}, "structures": {"of": "C as an interstitial, at the boundary, relaxed in r²SCAN", "cell_A": [[6.1576, -8.4628, 0.0], [6.1576, 8.4628, 0.0], [0.0, 0.0, 26.6189]], "boundary_at_z_A": 13.31, "symbols": "Ag Ag Ag Ag Ag Ag Ag Ag Ag Ag Ag Ag Ag Ag Ag Ag Ag Ag Ag Ag Ag Ag Ag Ag Ag Ag Ag Ag Ag Ag Ag Ag Ag Ag Ag Ag Ag Ag Ag Ag Ag Ag Ag Ag Ag Ag Ag Ag Ag Ag Ag Ag Ag Ag Ag Ag Ag Ag Ag Ag Ag Ag Ag Ag Ag Ag Ag Ag Ag Ag Ag Ag Ag Ag Ag Ag Ag Ag Ag Ag Ag Ag Ag Ag Ag Ag Ag Ag Ag Ag Ag Ag Ag Ag Ag Ag Ag Ag Ag Ag Ag Ag Ag Ag Ag Ag Ag Ag Ag Ag Ag Ag Ag Ag Ag Ag Ag Ag Ag Ag Ag Ag Ag Ag Ag Ag Ag Ag Ag Ag Ag Ag Ag Ag Ag Ag Ag Ag Ag Ag Ag Ag Ag Ag Ag Ag Ag Ag Ag Ag Ag Ag Ag Ag Ag Ag C", "lowest_form_A": [[2.05, 0.47, 0.0], [2.05, 6.83, 0.0], [0.0, 2.59, 0.0], [0.0, 5.06, 1.33], [2.05, 3.0, 1.78], [2.05, 3.0, 24.84], [0.0, 5.06, 25.29], [6.16, 0.47, 0.0], [6.16, 6.83, 0.0], [4.11, 2.59, 0.0], [4.11, 5.06, 1.33], [6.16, 3.0, 1.78], [6.16, 3.0, 24.84], [4.11, 5.06, 25.29], [10.26, 0.47, 0.0], [10.26, 6.83, 0.0], [8.21, 2.59, 0.0], [8.21, 5.06, 1.33], [10.26, 3.0, 1.78], [10.26, 3.0, 24.84], [8.21, 5.06, 25.29], [0.0, 0.89, 2.14], [-0.0, 7.5, 2.54], [2.05, 5.54, 3.17], [0.0, 3.47, 3.7], [2.05, 1.47, 4.17], [2.05, 7.98, 4.63], [0.0, 6.0, 5.12], [2.06, 3.99, 5.66], [0.0, 2.0, 6.17], [2.06, 0.01, 6.65], [2.06, 6.51, 7.12], [0.0, 4.52, 7.62], [2.06, 2.49, 8.16], [0.02, 0.51, 8.66], [-0.0, 7.03, 9.11], [2.06, 5.06, 9.56], [-0.0, 2.97, 10.07], [2.06, 0.99, 10.78], [2.06, 7.59, 11.15], [0.01, 5.51, 11.51], [2.07, 3.52, 11.88], [0.05, 7.99, 13.31], [-0.13, 1.59, 13.53], [2.06, 5.9, 13.31], [2.05, 3.38, 14.62], [0.0, 5.43, 15.08], [2.06, 7.53, 15.49], [2.06, 0.94, 15.94], [-0.02, 2.91, 16.48], [2.06, 4.96, 16.99], [0.01, 6.98, 17.49], [-0.0, 0.48, 17.98], [2.06, 2.47, 18.44], [0.01, 4.47, 18.98], [2.06, 6.46, 19.48], [2.06, -0.0, 19.97], [0.0, 1.98, 20.46], [2.06, 3.97, 20.96], [0.01, 5.98, 21.49], [2.05, 7.96, 21.97], [2.05, 1.45, 22.46], [0.0, 3.46, 22.92], [2.05, 5.54, 23.44], [0.0, 7.5, 24.07], [-0.0, 0.88, 24.49], [4.11, 0.89, 2.14], [4.11, 7.5, 2.54], [6.16, 5.54, 3.17], [4.11, 3.47, 3.7], [6.16, 1.47, 4.16], [6.16, 7.98, 4.64], [4.11, 6.0, 5.12], [6.16, 3.99, 5.65], [4.11, 2.0, 6.17], [6.16, 0.01, 6.64], [6.17, 6.49, 7.13], [4.12, 4.52, 7.62], [6.18, 2.48, 8.16], [4.11, 0.51, 8.65], [4.13, 7.03, 9.12], [6.17, 5.01, 9.6], [4.13, 2.97, 10.07], [6.17, 0.98, 10.74], [6.16, 7.57, 11.15], [4.11, 5.51, 11.51], [6.12, 3.42, 11.97], [4.07, 7.98, 13.31], [4.24, 1.59, 13.59], [6.16, 5.88, 13.31], [6.27, 3.4, 14.64], [4.11, 5.43, 15.08], [6.14, 7.56, 15.47], [6.2, 0.96, 15.87], [4.14, 2.91, 16.47], [6.17, 5.0, 17.02], [4.11, 6.98, 17.49], [4.13, 0.49, 17.98], [6.16, 2.47, 18.46], [4.11, 4.47, 18.97], [6.16, 6.47, 19.49], [6.17, -0.01, 19.98], [4.11, 1.98, 20.46], [6.16, 3.97, 20.97], [4.1, 5.98, 21.49], [6.16, 7.97, 21.98], [6.16, 1.45, 22.46], [4.11, 3.46, 22.92], [6.16, 5.54, 23.45], [4.1, 7.5, 24.07], [4.11, 0.88, 24.49], [8.21, 0.88, 2.13], [8.21, 7.5, 2.55], [10.26, 5.54, 3.17], [8.21, 3.47, 3.7], [10.26, 1.47, 4.16], [10.26, 7.98, 4.64], [8.21, 6.0, 5.13], [10.26, 3.99, 5.65], [8.22, 1.99, 6.17], [10.28, 0.02, 6.64], [10.26, 6.49, 7.13], [8.22, 4.5, 7.64], [10.26, 2.49, 8.16], [8.22, 0.51, 8.65], [8.22, 7.03, 9.15], [10.26, 5.02, 9.6], [8.22, 2.94, 10.14], [10.27, 0.98, 10.75], [10.28, 7.57, 11.15], [8.22, 5.47, 11.55], [10.32, 3.42, 11.97], [8.22, 7.94, 13.33], [8.23, 1.64, 13.11], [10.28, 5.88, 13.31], [10.18, 3.4, 14.64], [8.22, 5.5, 15.08], [10.3, 7.56, 15.47], [10.24, 0.95, 15.87], [8.22, 2.95, 16.56], [10.27, 5.0, 17.02], [8.22, 6.99, 17.5], [8.22, 0.48, 17.97], [10.28, 2.46, 18.47], [8.22, 4.49, 19.0], [10.28, 6.47, 19.49], [10.26, -0.01, 19.98], [8.21, 1.98, 20.45], [10.27, 3.97, 20.97], [8.21, 5.99, 21.5], [10.26, 7.97, 21.98], [10.26, 1.46, 22.46], [8.21, 3.46, 22.92], [10.26, 5.54, 23.45], [8.21, 7.5, 24.07], [8.21, 0.88, 24.48], [2.06, 1.68, 13.06]], "top_of_the_easiest_route_A": [[2.05, 0.47, 0.0], [2.05, 6.83, 0.0], [0.0, 2.59, 0.0], [0.0, 5.06, 1.33], [2.05, 3.0, 1.78], [2.05, 3.0, 24.84], [0.0, 5.06, 25.29], [6.16, 0.47, 0.0], [6.16, 6.83, 0.0], [4.11, 2.59, 0.0], [4.11, 5.06, 1.33], [6.16, 3.0, 1.78], [6.16, 3.0, 24.84], [4.11, 5.06, 25.29], [10.26, 0.47, 0.0], [10.26, 6.83, 0.0], [8.21, 2.59, 0.0], [8.21, 5.06, 1.33], [10.26, 3.0, 1.78], [10.26, 3.0, 24.84], [8.21, 5.06, 25.29], [-0.0, 0.88, 2.13], [-0.0, 7.5, 2.55], [2.05, 5.54, 3.17], [-0.0, 3.46, 3.7], [2.04, 1.46, 4.16], [2.04, 7.98, 4.64], [-0.0, 5.99, 5.12], [2.04, 3.98, 5.66], [-0.01, 1.99, 6.16], [2.04, 0.02, 6.64], [2.04, 6.48, 7.13], [-0.01, 4.49, 7.64], [2.04, 2.48, 8.18], [-0.03, 0.51, 8.64], [-0.0, 7.01, 9.13], [2.04, 5.0, 9.59], [-0.06, 2.93, 10.12], [2.04, 0.96, 10.68], [2.03, 7.54, 11.16], [-0.02, 5.45, 11.52], [2.04, 3.42, 11.93], [0.01, 7.97, 13.31], [-0.26, 1.66, 12.88], [2.05, 5.83, 13.31], [2.16, 3.34, 14.63], [0.01, 5.41, 15.08], [2.04, 7.55, 15.45], [2.22, 0.94, 16.12], [0.03, 2.88, 16.48], [2.08, 4.97, 17.0], [0.03, 6.97, 17.49], [0.01, 0.47, 18.0], [2.08, 2.48, 18.51], [0.02, 4.46, 18.97], [2.07, 6.46, 19.48], [2.08, -0.01, 19.97], [0.0, 1.98, 20.46], [2.07, 3.98, 20.98], [0.02, 5.98, 21.49], [2.07, 7.96, 21.98], [2.06, 1.46, 22.46], [0.0, 3.46, 22.92], [2.06, 5.54, 23.45], [0.0, 7.5, 24.07], [0.0, 0.88, 24.49], [4.1, 0.88, 2.13], [4.1, 7.5, 2.54], [6.15, 5.54, 3.16], [4.1, 3.46, 3.69], [6.15, 1.46, 4.16], [6.14, 7.98, 4.64], [4.09, 5.99, 5.12], [6.14, 3.99, 5.64], [4.09, 1.99, 6.16], [6.15, 0.01, 6.64], [6.14, 6.5, 7.11], [4.09, 4.49, 7.63], [6.14, 2.49, 8.13], [4.12, 0.5, 8.64], [4.08, 7.01, 9.14], [6.14, 5.03, 9.58], [4.13, 2.93, 10.14], [6.19, 0.99, 10.76], [6.11, 7.6, 11.15], [4.11, 5.45, 11.54], [6.25, 3.46, 11.95], [4.04, 7.96, 13.31], [4.22, 1.65, 12.99], [6.16, 5.92, 13.32], [6.12, 3.4, 14.62], [4.12, 5.48, 15.08], [6.21, 7.69, 15.42], [6.17, 0.96, 15.87], [4.17, 2.97, 16.57], [6.18, 5.03, 17.0], [4.13, 7.0, 17.46], [4.19, 0.47, 18.03], [6.2, 2.48, 18.47], [4.13, 4.5, 19.0], [6.18, 6.47, 19.5], [6.19, -0.02, 19.99], [4.14, 1.99, 20.47], [6.18, 3.98, 20.98], [4.12, 5.99, 21.5], [6.17, 7.97, 21.98], [6.18, 1.46, 22.46], [4.11, 3.46, 22.93], [6.16, 5.54, 23.45], [4.11, 7.5, 24.08], [4.11, 0.88, 24.49], [8.21, 0.89, 2.14], [8.2, 7.5, 2.54], [10.26, 5.54, 3.17], [8.2, 3.47, 3.7], [10.25, 1.47, 4.16], [10.26, 7.98, 4.63], [8.2, 6.01, 5.11], [10.26, 3.99, 5.64], [8.2, 2.0, 6.16], [10.24, 0.01, 6.64], [10.26, 6.5, 7.11], [8.2, 4.52, 7.59], [10.24, 2.49, 8.13], [8.19, 0.5, 8.65], [8.2, 7.03, 9.1], [10.25, 5.03, 9.57], [8.17, 2.99, 10.02], [10.18, 0.99, 10.74], [10.28, 7.59, 11.15], [8.2, 5.56, 11.51], [10.1, 3.46, 11.93], [8.29, 8.02, 13.27], [8.19, 1.62, 13.38], [10.27, 5.88, 13.3], [10.28, 3.37, 14.61], [8.22, 5.45, 15.07], [10.32, 7.51, 15.5], [10.22, 0.95, 15.88], [8.2, 2.93, 16.47], [10.29, 4.95, 17.0], [8.25, 6.95, 17.51], [8.21, 0.48, 17.97], [10.28, 2.45, 18.44], [8.23, 4.47, 18.98], [10.3, 6.45, 19.49], [10.27, -0.01, 19.97], [8.23, 1.98, 20.46], [10.28, 3.96, 20.96], [8.23, 5.99, 21.49], [10.28, 7.97, 21.97], [10.27, 1.45, 22.46], [8.22, 3.46, 22.92], [10.27, 5.54, 23.45], [8.22, 7.5, 24.08], [8.22, 0.88, 24.49], [1.34, 1.34, 14.23]]}, "run_times": ["search for forms and paths on the learned potential PET-MAD, 11 runs (108 to 157 atoms): 2 to 394 s each on 8 vCPUs (AMD EPYC, Intel Xeon).", "search for forms and paths on the learned potential PET-MAD (157 atoms): 2,451 s on 16 vCPUs (Intel Xeon).", "force constants on the learned potential PET-MAD, from which DFT's optimiser starts, 7 runs (156 to 157 atoms): 42 to 225 s each on 8 vCPUs (AMD EPYC, Intel Xeon).", "r²SCAN relaxations of forms, paths and saddles in the DFT code, 9 runs (156 to 157 atoms): 12 to 64 s each on one H100.", "r²SCAN single point, with a search for lower electronic states, in the DFT code, 15 runs (108 to 157 atoms): 38 to 55 s each on one H100.", "PBEsol stresses of the perfect crystal, for its lattice, in the DFT code (1 atoms): 7 s on 16 vCPUs (AMD EPYC).", "PBEsol single point, with a search for lower electronic states, in the DFT code, 6 runs (156 to 157 atoms): 25 to 30 s each on one H100.", "RPBE stresses of the perfect crystal, for its lattice, in the DFT code (1 atoms): 5 s on 16 vCPUs (AMD EPYC).", "RPBE single point, with a search for lower electronic states, in the DFT code, 7 runs (108 to 157 atoms): 16 to 39 s each on one H100.", "r²SCAN single point, with a search for lower electronic states, in the DFT code, 4 runs (109 to 156 atoms): 35 to 39 s each on one H200.", "r²SCAN relaxations of forms, paths and saddles in the DFT code, 4 runs (108 to 109 atoms): 162 to 379 s each on 8 vCPUs (AMD EPYC).", "PBEsol single point, with a search for lower electronic states, in the DFT code, 2 runs (108 atoms): 23 to 29 s each on one H200.", "RPBE single point, with a search for lower electronic states, in the DFT code (108 atoms): 17 s on one H200.", "PBEsol single point, with a search for lower electronic states, in the DFT code, 2 runs (109 atoms): 83 to 92 s each on 16 vCPUs (AMD EPYC).", "RPBE single point, with a search for lower electronic states, in the DFT code, 2 runs (109 atoms): 89 to 94 s each on 16 vCPUs (AMD EPYC).", "r²SCAN single point, with a search for lower electronic states, in the DFT code (108 atoms): 186 s on 16 vCPUs (AMD EPYC)."]}